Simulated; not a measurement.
{"material": "P6₃/mmc Nb₄AlC₃(0001) on P-4m2 InGaP₂(112) [zincblende (110)]", "family": "metals on semiconductors and insulators", "design": {"substrate": "InGaP2", "film": "Nb4AlC3", "fit": 1}, "method": "One abrupt interface between two stoichiometric slabs in vacuum, at 0 K, with the film strained to the substrate. Indices are on the axes of each space group's standard setting. Each crystal was relaxed beforehand in r²SCAN+rVV10 in VASP. The learned potential PET-MAD ranked its faces and endings, and with D3 chose the arrangement, and but for magnetic metals and some other magnets set the film's thinning and inner displacements and each slab's far face, which DFT holds as they are. r²SCAN+rVV10 in our DFT code (PAW, 480 eV, dipole correction) relaxed up to 6 Å on each side of the interface, and the same atoms of each slab alone, for up to three pairs of endings. The values are those of the pair with the highest work of separation less the cost of its two cuts, which is the potential's less what the bare slabs gain in DFT. Band edges are those of the unstrained bulk crystals in HSE06, plus any spin–orbit shift from r²SCAN in VASP, lined up by the atoms' potentials in each slab's middle, and followed to the interface along any field there.", "check_against_measurements": {"summary": "The barriers were compared with published measurements on 249 pairs, whatever face was measured and with a pair's two barriers related by its measured gap, and were 0.45 eV off for electrons and 0.53 for holes (root mean square), with the largest misses on wide gaps. Their differences between two substrates under one metal beat predicting none, though for electrons only narrowly without the gaps of over 5 eV, but those between two metals on one substrate didn't: they were 0.44 eV off against 0.38, though 70% of those measured at 0.2 eV or more had the right sign. The works were compared with those of 62 pairs, mostly from liquid drops on ceramics or glass and then raised by 28% (the median by which the solid metals' calculated surface energies exceed their liquids' measured surface tensions), and were 0.76 J/m² too high on average, most of all on nitrides, SiC and diamond, and their differences were worse than predicting none (1.04 against 0.54 J/m²). The dipole is unchecked. Where two metals' barriers were calculated to differ by 0.65 eV or more, the measured difference was typically a third of that, so a ranking of metals is the calculation's, and may not hold in real contacts. The 25 electron barriers that were calculated at 0.6 eV or less, with 1.5 eV or more for holes, were 0.5 eV too low on average. About a fifth of the library was added after this comparison: most of its magnets, ordered alloys and semimetals, every crystal of over 24 atoms, and those with Pr, Nd or a noble gas. Eleven electron barriers with those metals, seven of them Cr's, were then 0.77 eV off, or 0.43 without Cr on BN, which was 2.2 eV too low. Three more were stopped unfinished.", "properties": {"electron barrier": {"bar": "missed, with an error in a change of substrate of 0.63 eV, against a bar of 0.40 and 1.31 for predicting no change", "least_change_taken_as_resolved": "0.65 eV"}, "hole barrier": {"bar": "missed, with an error in a change of substrate of 0.80 eV, against a bar of 0.40 and 1.71 for predicting no change", "least_change_taken_as_resolved": "0.8 eV"}}, "failed": {"a barrier's change between two metals on one substrate": "an error of 0.44 eV, against a bar of 0.40 and 0.38 for predicting no change", "work of separation": "an error in a change of 1.04 J/m², against a bar of 0.45 and 0.54 for predicting no change"}}, "known_limit": "Against measurements of liquid metals on crystals with a gap, this method's works of separation did worse than predicting no change. They are those of ideal, clean faces, and can be many times the measured ones, above all on diamond, SiC and nitrides.", "warnings": ["InGaP₂ is a small ordered cell, which stands for a crystal whose mixed atoms are usually disordered. Its gap and band edges may differ from a random one's by a few tenths of an eV.", "Nothing tests how far the two crystals would react in time, or whether this interface could be grown. Other faces, endings or oxygen contents can give very different values."], "caution": "Some of these results are doubtful; see the notes after them.", "substrate": {"formula": "InGaP2", "space_group": "P-4m2", "lattice_lengths_A": [3.985, 3.985, 5.709], "face": "(112)", "cells_in_the_ending": 1, "outer_planes_before_relaxing": "InGaP₂, InGaP₂ at 2.1 Å", "on_the_relaxed_bare_face": "each element's outermost atom lies at a depth of 0.0 Å for P, 0.7 Å for In and 0.8 Å for Ga", "hse06_gap_eV": 1.78, "r2scan_rvv10_gap_without_spin_orbit_coupling_eV": 1.39, "spin_orbit_coupling_included": true, "bare_ionisation_energy_eV": 5.57, "bare_electron_affinity_eV": 3.79}, "film": {"formula": "Nb4AlC3", "space_group": "P6_3/mmc", "lattice_lengths_A": [3.135, 3.135, 24.262], "face": "(0001)", "cells_in_the_ending": 1, "outer_planes_before_relaxing": "Nb, C at 1.2 Å, Nb at 2.5 Å", "on_the_relaxed_bare_face": "each element's outermost atom lies at a depth of 0.0 Å for Nb, 1.1 Å for C and 9.6 Å for Al", "note": "The lattice lengths are the unstrained crystal's, and the bare levels the strained film's.", "bare_work_function_eV": 4.57}, "fit": "10 cells of Nb₄AlC₃(0001) on 2 of InGaP₂(112), with [1-100] along [1-10], in 90.4 Å² and 168 atoms; the film is strained by +3.8% and +2.3% in the plane and −2.4% along its normal", "values": {"electron_barrier_eV": 0.65, "hole_barrier_eV": 1.13, "work_of_separation_J_per_m2": 3.1, "shortest_distance_across_A": 2.52, "interface_dipole_eV": 0.13}, "standard_errors": {}, "definitions": {"electron_barrier_eV": "The substrate's conduction edge less the Fermi level.", "hole_barrier_eV": "The Fermi level less the substrate's valence edge.", "work_of_separation_J_per_m2": "The energy to part the interface into two relaxed slabs, with the film still strained.", "shortest_distance_across_A": "The shortest distance between an atom of the substrate and one of the film.", "interface_dipole_eV": "How far joining raises the film's levels against the substrate's, from where a common vacuum level puts them."}, "search": ["the learned potential PET-MAD, with D3's dispersion, relaxed 32 placings of 2 pairs of endings, and has a work of separation of 3.21 J/m² for this one", "InGaP₂ ends, before relaxing and in one cell of its face, in InGaP₂, InGaP₂ at 2.1 Å", "Nb₄AlC₃ ends, before relaxing and in one cell of its face, in Nb, C at 1.2 Å, Nb at 2.5 Å", "InGaP₂'s indices are on its ordered cell's axes, and its (112) is the (110) face of its parent zincblende"], "other_endings": ["in the same DFT with Nb₄AlC₃ ending in Al, Nb at 2.3 Å, which ranks 0.96 J/m² behind: electron barrier 1.17 eV, hole barrier 0.61 eV, dipole −0.78 eV and work of separation 2.17 J/m², with a bare work function of 4.18 eV for Nb₄AlC₃ and Al–P nearest across (its joined cell's furthest atom, of Ga, moved 0.56 Å)"], "bonding": "shortest distance across 2.52 Å (Nb–P, the film's atom first); contacts within 1.17 times their covalent radii and 0.7 Å of both atoms' shortest: Nb–P 13.3 per nm² at 2.52–2.76 Å, Nb–Ga 5.5 per nm² at 2.59–2.96 Å, Nb–In 6.6 per nm² at 2.76–3.09 Å", "structure": {"cell_A": [[5.635, 0.0, 0.0], [0.0, 16.044, 0.0], [0.0, 0.0, 46.08]], "symbols": "P In Ga P P In Ga P P In Ga P P In Ga P P In Ga P P In Ga P P In Ga P P In Ga P P In Ga P P In Ga P P In Ga P P In Ga P P In Ga P P In Ga P P In Ga P P In Ga P P In Ga P P In Ga P P In Ga P P In Ga P P In Ga P P In Ga P Al Nb C Nb C Nb C Nb Al Nb C Nb C Nb C Nb Al Nb C Nb C Nb C Nb Al Nb C Nb C Nb C Nb Al Nb C Nb C Nb C Nb Al Nb C Nb C Nb C Nb Al Nb C Nb C Nb C Nb Al Nb C Nb C Nb C Nb Al Nb C Nb C Nb C Nb Al Nb C Nb C Nb C Nb", "substrate_atoms": 88, "positions_from_the_learned_potential_A": [[4.18, 1.66, 6.98], [5.26, 3.82, 7.64], [5.23, 7.75, 7.71], [3.95, 5.89, 7.14], [1.4, 7.71, 9.2], [2.82, 1.78, 9.16], [2.81, 5.79, 9.23], [1.41, 3.87, 9.38], [4.22, 5.73, 11.18], [5.62, 7.84, 11.31], [5.62, 3.8, 11.3], [4.18, 1.89, 11.33], [1.41, 3.74, 13.2], [2.82, 5.83, 13.28], [2.82, 1.82, 13.28], [1.41, 7.92, 13.37], [4.23, 1.76, 15.2], [-0.0, 3.85, 15.29], [-0.0, 7.86, 15.29], [4.23, 5.95, 15.37], [1.41, 7.8, 17.21], [2.82, 1.87, 17.29], [2.82, 5.89, 17.29], [1.41, 3.97, 17.38], [4.23, 5.83, 19.21], [-0.0, 7.92, 19.3], [-0.0, 3.91, 19.3], [4.23, 1.99, 19.38], [1.41, 3.85, 21.22], [2.82, 5.94, 21.3], [2.82, 1.93, 21.3], [1.41, 0.01, 21.39], [4.21, 1.85, 23.19], [5.56, 3.94, 23.22], [0.01, 7.97, 23.29], [4.23, 6.05, 23.43], [1.44, 7.84, 25.2], [2.78, 1.94, 25.24], [2.8, 5.87, 25.3], [1.35, 4.01, 25.25], [3.37, 5.5, 27.63], [0.2, 0.29, 27.23], [0.52, 3.84, 27.4], [3.44, 2.03, 27.68], [4.18, 9.68, 6.98], [5.26, 11.84, 7.64], [5.23, 15.77, 7.71], [3.95, 13.91, 7.14], [1.4, 15.73, 9.2], [2.82, 9.8, 9.16], [2.81, 13.81, 9.23], [1.41, 11.9, 9.38], [4.22, 13.75, 11.18], [5.62, 15.86, 11.31], [5.62, 11.82, 11.3], [4.18, 9.91, 11.33], [1.41, 11.76, 13.2], [2.82, 13.86, 13.28], [2.82, 9.84, 13.28], [1.41, 15.95, 13.37], [4.23, 9.78, 15.2], [-0.0, 11.88, 15.29], [-0.0, 15.89, 15.29], [4.23, 13.97, 15.37], [1.41, 15.83, 17.21], [2.82, 9.9, 17.29], [2.82, 13.91, 17.29], [1.41, 11.99, 17.38], [4.23, 13.85, 19.21], [-0.0, 15.94, 19.3], [-0.0, 11.93, 19.3], [4.23, 10.01, 19.38], [1.41, 11.87, 21.22], [2.82, 13.96, 21.3], [2.82, 9.95, 21.3], [1.41, 8.03, 21.39], [4.22, 9.87, 23.29], [0.03, 11.96, 23.34], [5.56, 15.97, 23.19], [4.23, 14.06, 23.44], [1.29, 15.95, 25.06], [2.96, 9.91, 25.51], [2.83, 14.18, 25.36], [1.65, 12.12, 25.32], [3.43, 14.69, 27.64], [0.34, 7.19, 27.31], [0.88, 12.22, 27.46], [4.29, 9.93, 27.7], [4.28, 0.43, 39.1], [5.23, 14.87, 36.94], [3.36, 14.87, 35.8], [4.3, 0.43, 34.52], [5.24, 14.89, 33.21], [3.36, 14.88, 31.92], [4.34, 0.41, 30.57], [5.2, 14.77, 29.52], [4.28, 3.64, 39.1], [5.23, 2.04, 36.94], [3.36, 2.04, 35.8], [4.3, 3.64, 34.52], [5.26, 2.04, 33.19], [3.38, 2.03, 31.87], [4.33, 3.66, 30.59], [5.27, 2.08, 29.46], [1.46, 2.04, 39.1], [2.42, 0.43, 36.94], [0.54, 0.43, 35.8], [1.48, 2.04, 34.52], [2.43, 0.44, 33.2], [0.59, 0.44, 31.85], [1.54, 2.04, 30.56], [2.51, 0.4, 29.41], [4.28, 6.85, 39.1], [5.23, 5.25, 36.94], [3.36, 5.25, 35.8], [4.3, 6.85, 34.52], [5.25, 5.23, 33.21], [3.38, 5.23, 31.91], [4.29, 6.88, 30.66], [5.21, 5.32, 29.47], [1.46, 5.25, 39.1], [2.42, 3.64, 36.94], [0.54, 3.64, 35.8], [1.48, 5.25, 34.52], [2.44, 3.63, 33.2], [0.6, 3.66, 31.86], [1.51, 5.28, 30.6], [2.51, 3.67, 29.41], [4.28, 10.06, 39.1], [5.23, 8.46, 36.94], [3.36, 8.45, 35.8], [4.3, 10.06, 34.52], [5.24, 8.44, 33.24], [3.33, 8.44, 31.96], [4.24, 10.06, 30.77], [5.23, 8.54, 29.63], [1.46, 8.46, 39.1], [2.42, 6.85, 36.94], [0.54, 6.85, 35.8], [1.48, 8.46, 34.52], [2.42, 6.83, 33.23], [0.55, 6.85, 31.94], [1.5, 8.49, 30.66], [2.44, 6.85, 29.54], [4.28, 13.27, 39.1], [5.23, 11.66, 36.94], [3.36, 11.66, 35.8], [4.3, 13.27, 34.52], [5.23, 11.67, 33.24], [3.33, 11.69, 31.95], [4.29, 13.21, 30.64], [5.25, 11.57, 29.56], [1.46, 11.67, 39.1], [2.42, 10.06, 36.94], [0.54, 10.06, 35.8], [1.48, 11.66, 34.52], [2.42, 10.06, 33.25], [0.54, 10.07, 31.97], [1.48, 11.64, 30.68], [2.48, 10.08, 29.53], [1.46, 14.87, 39.1], [2.42, 13.27, 36.94], [0.54, 13.27, 35.8], [1.48, 14.87, 34.52], [2.42, 13.29, 33.23], [0.56, 13.27, 31.94], [1.5, 14.84, 30.59], [2.43, 13.27, 29.52]], "relaxed_positions_A": [[4.18, 1.66, 6.98], [5.26, 3.82, 7.64], [5.23, 7.75, 7.71], [3.95, 5.89, 7.14], [1.4, 7.71, 9.2], [2.82, 1.78, 9.16], [2.81, 5.79, 9.23], [1.41, 3.87, 9.38], [4.22, 5.73, 11.18], [5.62, 7.84, 11.31], [5.62, 3.8, 11.3], [4.18, 1.89, 11.33], [1.41, 3.74, 13.2], [2.82, 5.83, 13.28], [2.82, 1.82, 13.28], [1.41, 7.92, 13.37], [4.23, 1.76, 15.2], [0.0, 3.85, 15.29], [0.0, 7.86, 15.29], [4.23, 5.95, 15.37], [1.41, 7.8, 17.21], [2.82, 1.87, 17.29], [2.82, 5.89, 17.29], [1.41, 3.97, 17.38], [4.23, 5.83, 19.21], [0.0, 7.92, 19.3], [0.0, 3.91, 19.3], [4.23, 1.99, 19.38], [1.41, 3.85, 21.22], [2.82, 5.94, 21.3], [2.82, 1.93, 21.3], [1.41, 0.01, 21.39], [4.2, 1.86, 23.2], [5.58, 3.95, 23.24], [0.01, 7.97, 23.31], [4.24, 6.05, 23.42], [1.47, 7.87, 25.19], [2.8, 1.95, 25.27], [2.81, 5.89, 25.33], [1.35, 4.02, 25.29], [3.38, 5.54, 27.67], [0.32, 0.21, 27.33], [0.57, 3.93, 27.48], [3.45, 2.01, 27.72], [4.18, 9.68, 6.98], [5.26, 11.84, 7.64], [5.23, 15.77, 7.71], [3.95, 13.91, 7.14], [1.4, 15.73, 9.2], [2.82, 9.8, 9.16], [2.81, 13.81, 9.23], [1.41, 11.9, 9.38], [4.22, 13.75, 11.18], [5.62, 15.86, 11.31], [5.62, 11.82, 11.3], [4.18, 9.91, 11.33], [1.41, 11.76, 13.2], [2.82, 13.86, 13.28], [2.82, 9.84, 13.28], [1.41, 15.95, 13.37], [4.23, 9.78, 15.2], [0.0, 11.88, 15.29], [0.0, 15.89, 15.29], [4.23, 13.97, 15.37], [1.41, 15.83, 17.21], [2.82, 9.9, 17.29], [2.82, 13.91, 17.29], [1.41, 11.99, 17.38], [4.23, 13.85, 19.21], [0.0, 15.94, 19.3], [0.0, 11.93, 19.3], [4.23, 10.01, 19.38], [1.41, 11.87, 21.22], [2.82, 13.96, 21.3], [2.82, 9.95, 21.3], [1.41, 8.03, 21.39], [4.23, 9.88, 23.27], [0.04, 11.96, 23.36], [5.56, 15.99, 23.2], [4.24, 14.07, 23.43], [1.29, 15.97, 25.08], [3.01, 9.93, 25.53], [2.83, 14.18, 25.37], [1.64, 12.12, 25.35], [3.41, 14.59, 27.69], [0.5, 7.31, 27.39], [0.87, 12.31, 27.51], [4.27, 9.98, 27.75], [4.25, 0.43, 39.2], [5.21, 14.87, 37.03], [3.33, 14.87, 35.9], [4.27, 0.43, 34.61], [5.21, 14.88, 33.31], [3.36, 14.88, 32.0], [4.32, 0.41, 30.69], [5.14, 14.78, 29.6], [4.25, 3.64, 39.2], [5.21, 2.04, 37.03], [3.33, 2.04, 35.9], [4.27, 3.64, 34.61], [5.22, 2.04, 33.29], [3.38, 2.03, 31.96], [4.33, 3.65, 30.69], [5.2, 2.05, 29.54], [1.43, 2.04, 39.2], [2.39, 0.43, 37.03], [0.52, 0.43, 35.9], [1.46, 2.04, 34.61], [2.41, 0.45, 33.29], [0.54, 0.42, 31.92], [1.5, 2.04, 30.65], [2.51, 0.4, 29.5], [4.25, 6.85, 39.2], [5.21, 5.25, 37.03], [3.33, 5.24, 35.9], [4.27, 6.85, 34.61], [5.22, 5.24, 33.31], [3.37, 5.23, 31.99], [4.28, 6.9, 30.75], [5.15, 5.33, 29.55], [1.43, 5.25, 39.2], [2.39, 3.64, 37.03], [0.52, 3.64, 35.9], [1.46, 5.25, 34.61], [2.41, 3.63, 33.29], [0.54, 3.67, 31.92], [1.48, 5.27, 30.69], [2.52, 3.65, 29.49], [4.25, 10.06, 39.2], [5.21, 8.45, 37.03], [3.33, 8.45, 35.9], [4.27, 10.06, 34.61], [5.21, 8.45, 33.33], [3.31, 8.44, 32.03], [4.2, 10.07, 30.83], [5.21, 8.54, 29.68], [1.43, 8.46, 39.2], [2.39, 6.85, 37.03], [0.52, 6.85, 35.9], [1.46, 8.45, 34.61], [2.4, 6.83, 33.32], [0.5, 6.86, 31.99], [1.47, 8.46, 30.74], [2.43, 6.83, 29.62], [4.25, 13.27, 39.2], [5.21, 11.66, 37.03], [3.33, 11.66, 35.9], [4.27, 13.27, 34.61], [5.21, 11.67, 33.33], [3.31, 11.68, 32.02], [4.27, 13.21, 30.75], [5.21, 11.59, 29.63], [1.43, 11.66, 39.2], [2.39, 10.06, 37.03], [0.52, 10.06, 35.9], [1.46, 11.66, 34.61], [2.39, 10.06, 33.33], [0.51, 10.06, 32.02], [1.46, 11.66, 30.75], [2.45, 10.06, 29.6], [1.43, 14.87, 39.2], [2.39, 13.27, 37.03], [0.52, 13.27, 35.9], [1.46, 14.87, 34.61], [2.39, 13.28, 33.32], [0.49, 13.26, 32.0], [1.45, 14.84, 30.68], [2.41, 13.28, 29.61]], "largest_force_eV_per_A": 0.054}, "notes_on_the_results": {"warnings": ["The crystals have begun to react or mix, and the values include that. These atoms have lost at least half of their shortest bonds to their own crystal, and are bonded to the other: 3 P of InGaP₂ (from In to Nb), 2 Ga of InGaP₂ (from P to Nb) and 1 In of InGaP₂ (from P to Nb)."]}, "run_times": ["structure search with the learned potential PET-MAD and D3 (168 atoms): 239 s on 16 vCPUs (AMD EPYC).", "r²SCAN+rVV10 potentials and edges of a bulk crystal in our DFT code (4 atoms): 5 s on 16 vCPUs (AMD EPYC).", "HSE06 band edges of a bulk crystal in our DFT code (4 atoms): 8 s on 16 vCPUs (AMD EPYC).", "r²SCAN+rVV10 relaxation of a slab in our DFT code, 5 runs (80 to 168 atoms): 130 to 1,048 s each on 16 vCPUs (AMD EPYC, Intel Xeon).", "r²SCAN+rVV10 single point of a slab in our DFT code, 5 runs (80 to 168 atoms): 23 to 339 s each on 16 vCPUs (AMD EPYC, Intel Xeon)."]}